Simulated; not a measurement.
{"formula": "La3CuSe6", "space_group": "P2_1/m", "property": "Bader charges", "method": {"name": "r²SCAN+rVV10, with Bader's analysis of the density", "program": "our DFT code", "known_error": "In our tests on over 100 crystals, our DFT code's and VASP's mean charges of an element differed by 0.01 e in the median, and by about 0.3 e at most, in perchlorates, where our DFT code's match a calculation with all the electrons."}, "notes": ["Sites are numbered by element in the order of the structure's list, and are given only where an element's atoms differ by 0.05 e or more.", "A Bader charge is not an oxidation state: in a salt it's usually smaller, and in an alloy it also counts how the atoms share the space.", "Our own script averages the atoms' charges, and gives any maximum of the density on a bond between two like atoms of a non-metal or metalloid to those atoms.", "The remaining notes are on the crystal's structure and ground state.", "r²SCAN+rVV10 puts Cu's and Ag's filled d levels too high, so such a compound's gap is typically 0.6 to 1.1 eV too narrow, and can close."], "structure": {"cell": {"a": 7.259, "b": 17.357, "c": 8.192, "beta": 90.83}, "sites": [["La", "2e", 0.2292, 0.25, 0.0494], ["La", "2e", 0.7648, 0.25, 0.5574], ["La", "4f", 0.2535, 0.086, 0.4385], ["La", "4f", 0.2817, 0.5901, 0.0536], ["Cu", "4f", 0.0989, 0.0274, 0.7998], ["Se", "2e", 0.1148, 0.25, 0.3908], ["Se", "2e", 0.861, 0.25, 0.9065], ["Se", "4f", 0.1109, 0.0797, 0.0854], ["Se", "4f", 0.1134, 0.5818, 0.3927], ["Se", "4f", 0.4166, -0.0003, 0.7445], ["Se", "4f", 0.4136, 0.179, 0.7403], ["Se", "4f", 0.4308, 0.6784, 0.7486]], "relaxed_in": "r²SCAN+rVV10", "starting_structure": "a guess, made by putting other elements into another crystal's structure, and relaxing or resizing it with learned potentials"}, "values": {"mean_charges_e": {"La": 1.83, "Cu": 0.32, "Se": -0.97}, "charges_of_unlike_sites_e": {"Se1": -1.18, "Se2": -1.17, "Se3": -1.09, "Se4": -1.1, "Se5": -1.02, "Se6": -0.71, "Se7": -0.72}, "mean_basin_volumes_Å3": {"La": 21.3, "Cu": 14.1, "Se": 30.0}}, "ground_state": {"method": "r²SCAN+rVV10", "program": "our DFT code", "energy_above_hull_meV_per_atom": 9, "magnetic_order": "none"}, "notes_on_the_results": {"notes": ["The remaining notes are on the crystal's structure and ground state.", "An estimate puts this formula's other structure higher. It rests on a stored DFT result in our DFT code's r²SCAN+D4, shifted by a fit to the scale of our DFT code's r²SCAN+rVV10. Only the shift depends on a structure that a learned potential relaxed."]}, "run_times": {"this_property": ["Our DFT code, r²SCAN+rVV10 single point with Bader charges (40 atoms, 48 k-points): 1.7 min on 16 vCPUs (Intel Xeon)."]}}